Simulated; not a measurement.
{"series": "Ideal strengths of B2 RuAl", "what_changes": "the load", "about": "These values are gathered from the members' own records, and the series may have further members that aren't given here. A pair of members is compared in the methods that have both. The methods disagree on it if two put it in opposite orders, each by more than any stated margin, and it's otherwise too close to tell if one is within that margin. Signs are counted likewise. A percentage is null where the mean size is within the margin. Agreement between methods doesn't show that they're right.", "quantities": [{"quantity": "the peak stress, in GPa", "methods_and_checks": [{"for": ["tension along [1 0 0]", "tension along [1 1 0]", "tension along [1 1 1]", "tension along [2 1 0]", "tension along [2 1 1]", "tension along [2 2 1]"], "about": "The ideal strength is the first peak of the true stress against the engineering strain, along a path that keeps the cell's periodicity and the symmetry that the load leaves. It is an upper bound for a crystal with no defects, and real ones usually fail far below it. Each functional followed its own path in VASP 6.6.1 (a patched build). On the cases calculated so far, the main method missed its check against published measurements, most of them taken from abstracts or at second hand: the limit in tension should be at least the strength of the best whiskers, nanowires and sheets, and was 2.4 times that at the median of 31 axes. But it was over 10% below in 5, mostly fcc metals along [1 1 0], whose measurements are themselves doubtful. Over all, the order was right in 84% of the pairs whose measurements differ by over 30%."}, {"for": ["compression along [1 0 0]", "compression along [1 1 0]", "compression along [1 1 1]", "uniaxial strain normal to (1 0 0)", "uniaxial strain normal to (1 1 0)", "uniaxial strain normal to (1 1 1)", "biaxial tension in (1 0 0)", "biaxial tension in (1 1 0)", "biaxial tension in (1 1 1)", "hydrostatic tension"], "about": "The ideal strength is the first peak of the true stress against the engineering strain, along a path that keeps the cell's periodicity and the symmetry that the load leaves. It is an upper bound for a crystal with no defects, and real ones usually fail far below it. Each functional followed its own path in VASP 6.6.1 (a patched build). Values of this sort haven't been checked against measurements."}, {"for": ["shear on (0 0 1) along [1 0 0]", "shear on (1 1 0) along [0 0 1]", "shear on (1 1 0) along [1 -1 0]", "shear on (1 1 0) along [1 -1 1]", "shear on (1 1 2) along [-1 -1 1]", "shear on (1 1 2) along [1 1 -1]", "shear on (1 2 3) along [-1 -1 1]", "shear on (1 2 3) along [1 1 -1]"], "about": "The ideal strength is the first peak of the true stress against the engineering strain, along a path that keeps the cell's periodicity and the symmetry that the load leaves. It is an upper bound for a crystal with no defects, and real ones usually fail far below it. Each functional followed its own path in VASP 6.6.1 (a patched build). On the cases calculated so far, the main method missed its check against published measurements, most of them taken from abstracts or at second hand: a crystal's lowest limit in shear differed from the stress at an indenter's first pop-in by 38% (1.9 GPa) at the median of 22 crystals, and was the higher in 12, and the order was right in 83% of the pairs whose measurements differ by over 30%."}], "members": [{"member": "tension along [1 0 0]", "r2SCAN": 26.5, "PBEsol": 23.4, "RPBE": 21.3}, {"member": "tension along [1 1 0]", "note": "In r²SCAN the path becomes unstable at about 16.3% strain and 33.8 GPa, which is 87% of its highest stress, by a soft phonon at q = (0, 0.5, 0.5). Beyond that the crystal would leave this path. It may fail there, or turn into a less symmetric form that carries more, which wasn't followed. At the highest stress, r²SCAN has a state with moments of up to 0.48 μB that is 14.1 meV an atom lower. On the same structure its stress is about 37.9 GPa, against 38.9 without spin.", "r2SCAN": 38.9, "PBEsol": 38.1, "RPBE": 32.9}, {"member": "tension along [1 1 1]", "note": "In r²SCAN the path becomes unstable at about 14.0% strain and 23.8 GPa, which is 97% of its highest stress, by a soft phonon at q = (0, 0.5, 0.5). Beyond that the crystal would leave this path. It may fail there, or turn into a less symmetric form that carries more, which wasn't followed. At the highest stress, r²SCAN has a state with moments of up to 0.26 μB that is 2.2 meV an atom lower. On the same structure its stress is about 24.6 GPa, against 24.7 without spin.", "r2SCAN": 24.7, "PBEsol": 24.3, "RPBE": 21.0}, {"member": "tension along [2 1 0]", "note": "In r²SCAN the path becomes unstable at about 16.6% strain and 29.7 GPa, which is 95% of its highest stress, by a soft phonon at q = (0.5, 0.5, 0). Beyond that the crystal would leave this path. It may fail there, or turn into a less symmetric form that carries more, which wasn't followed.", "r2SCAN": 31.4, "PBEsol": 28.4, "RPBE": 25.8}, {"member": "tension along [2 1 1]", "note": "In r²SCAN the path becomes unstable at about 13.6% strain and 25.1 GPa, which is 91% of its highest stress, by a soft phonon at q = (0.5, 0, 0.5). Beyond that the crystal would leave this path. It may fail there, or turn into a less symmetric form that carries more, which wasn't followed. At the highest stress, r²SCAN has a state with moments of up to 0.34 μB that is 2.0 meV an atom lower. On the same structure its stress is about 26.3 GPa, against 27.6 without spin.", "r2SCAN": 27.6, "PBEsol": 26.5, "RPBE": 23.0}, {"member": "tension along [2 2 1]", "note": "In r²SCAN the path becomes unstable at about 13.8% strain and 25.4 GPa, which is 94% of its highest stress, by a soft phonon at q = (0, 0.5, 0.5). Beyond that the crystal would leave this path. It may fail there, or turn into a less symmetric form that carries more, which wasn't followed. At the highest stress, r²SCAN has a state with moments of up to 0.3 μB that is 2.8 meV an atom lower. On the same structure its stress is about 26.1 GPa, against 27.0 without spin.", "r2SCAN": 27.0, "PBEsol": 26.4, "RPBE": 22.8}, {"member": "compression along [1 0 0]", "note": "In r²SCAN the path becomes unstable at about 17.1% strain and 78.5 GPa, which is 46% of its highest stress, by a soft phonon at q = (0, 0.5, 0.5). Beyond that the crystal would leave this path. It may fail there, or turn into a less symmetric form that carries more, which wasn't followed. In r²SCAN there is no peak. The stress hadn't clearly fallen at a strain of 30.0%, where the path was ended. Its highest was 170.4 GPa. In PBEsol there is no peak. The stress hadn't clearly fallen at a strain of 30.0%, where the path was ended. Its highest was 173.3 GPa. In RPBE there is no peak. The stress hadn't clearly fallen at a strain of 30.0%, where the path was ended. Its highest was 155.3 GPa. In r²SCAN the structure changes abruptly, or the stress dips, just past 19.0% strain and 84.8 GPa, so its highest stress may be another form's."}, {"member": "compression along [1 1 0]", "note": "In r²SCAN the path becomes unstable at about 10.1% strain and 32.8 GPa, which is 87% of its highest stress, by a soft phonon at q = (0, 0.5, 0.5). Beyond that the crystal would leave this path. It may fail there, or turn into a less symmetric form that carries more, which wasn't followed. At the highest stress, r²SCAN has a state with moments of up to 0.3 μB that is 1.3 meV an atom lower. On the same structure its stress is about 35.0 GPa, against 37.5 without spin.", "r2SCAN": 37.5, "PBEsol": 36.4, "RPBE": 32.8}, {"member": "compression along [1 1 1]", "note": "In r²SCAN the path becomes unstable at about 11.0% strain and 63.3 GPa, which is 16% of its highest stress, by a soft phonon at q = (0, 0.5, 0.5). Beyond that the crystal would leave this path. It may fail there, or turn into a less symmetric form that carries more, which wasn't followed. In r²SCAN there is no peak. The stress hadn't clearly fallen at a strain of 30.0%, where the path was ended. Its highest was 406.0 GPa. In PBEsol there is no peak. The stress hadn't clearly fallen at a strain of 30.0%, where the path was ended. Its highest was 415.1 GPa. In RPBE there is no peak. The stress hadn't clearly fallen at a strain of 30.0%, where the path was ended. Its highest was 371.5 GPa."}, {"member": "shear on (0 0 1) along [1 0 0]", "note": "In r²SCAN the path becomes unstable at about 16.2% strain and 18.7 GPa, which is 79% of its highest stress, by a soft phonon at q = (0.5, 0.5, 0). Beyond that the crystal would leave this path. It may fail there, or turn into a less symmetric form that carries more, which wasn't followed.", "r2SCAN": 23.7, "PBEsol": 23.5, "RPBE": 20.7}, {"member": "shear on (1 1 0) along [0 0 1]", "note": "In r²SCAN the path becomes unstable at about 18.3% strain and 17.9 GPa, which is 96% of its highest stress, by a soft phonon at q = (0, 0.5, 0.5). Beyond that the crystal would leave this path. It may fail there, or turn into a less symmetric form that carries more, which wasn't followed. At the highest stress, r²SCAN has a state with moments of up to 0.23 μB that is 1.5 meV an atom lower. On the same structure its stress is about 18.7 GPa, against 18.7 without spin.", "r2SCAN": 18.7, "PBEsol": 18.6, "RPBE": 16.2}, {"member": "shear on (1 1 0) along [1 -1 0]", "r2SCAN": 20.1, "PBEsol": 17.8, "RPBE": 16.2}, {"member": "shear on (1 1 0) along [1 -1 1]", "note": "In r²SCAN the path becomes unstable at about 18.4% strain and 16.8 GPa, which is 88% of its highest stress, by a soft phonon at q = (0.5, 0.5, 0). Beyond that the crystal would leave this path. It may fail there, or turn into a less symmetric form that carries more, which wasn't followed.", "r2SCAN": 19.1, "PBEsol": 17.9, "RPBE": 16.1}, {"member": "shear on (1 1 2) along [-1 -1 1]", "note": "In r²SCAN the path becomes unstable at about 21.2% strain and 17.1 GPa, which is 95% of its highest stress, by a soft phonon at q = (0, 0.5, 0.5). Beyond that the crystal would leave this path. It may fail there, or turn into a less symmetric form that carries more, which wasn't followed.", "r2SCAN": 18.0, "PBEsol": 16.2, "RPBE": 14.8}, {"member": "shear on (1 1 2) along [1 1 -1]", "note": "In r²SCAN the path becomes unstable at about 19.2% strain and 19.1 GPa, which is 89% of its highest stress, by a soft phonon at q = (0, 0.5, 0.5). Beyond that the crystal would leave this path. It may fail there, or turn into a less symmetric form that carries more, which wasn't followed. At the highest stress, r²SCAN has a state with moments of up to 0.37 μB that is 6.0 meV an atom lower. On the same structure its stress is about 20.0 GPa, against 21.4 without spin.", "r2SCAN": 21.4, "PBEsol": 20.7, "RPBE": 18.2}, {"member": "shear on (1 2 3) along [-1 -1 1]", "note": "In r²SCAN the path becomes unstable at about 19.9% strain and 16.6 GPa, which is 91% of its highest stress, by a soft phonon at q = (0, 0.5, 0.5). Beyond that the crystal would leave this path. It may fail there, or turn into a less symmetric form that carries more, which wasn't followed.", "r2SCAN": 18.2, "PBEsol": 16.4, "RPBE": 15.0}, {"member": "shear on (1 2 3) along [1 1 -1]", "note": "In r²SCAN the path becomes unstable at about 18.2% strain and 18.1 GPa, which is 87% of its highest stress, by a soft phonon at q = (0, 0.5, 0.5). Beyond that the crystal would leave this path. It may fail there, or turn into a less symmetric form that carries more, which wasn't followed. At the highest stress, r²SCAN has a state with moments of up to 0.38 μB that is 4.4 meV an atom lower. On the same structure its stress is about 19.2 GPa, against 20.9 without spin.", "r2SCAN": 20.9, "PBEsol": 20.0, "RPBE": 17.7}, {"member": "uniaxial strain normal to (1 0 0)", "note": "In r²SCAN the path becomes unstable at about 16.1% strain and 33.5 GPa, which is 88% of its highest stress, by a soft phonon at q = (0.5, 0, 0.5). Beyond that the crystal would leave this path. It may fail there, or turn into a less symmetric form that carries more, which wasn't followed. In PBEsol the structure changes abruptly, or the stress dips, just past 24.0% strain and 35.6 GPa, so its highest stress may be another form's. In RPBE the structure changes abruptly, or the stress dips, just past 21.0% strain and 31.8 GPa, so its highest stress may be another form's. The functionals peak at very different strains, so they may not fail in the same way. At the highest stress, r²SCAN has a state with moments of up to 0.89 μB that is 28.6 meV an atom lower. On the same structure its stress is about 29.7 GPa, against 38.1 without spin.", "r2SCAN": 38.1, "PBEsol": 39.9, "RPBE": 34.9}, {"member": "uniaxial strain normal to (1 1 0)", "note": "In r²SCAN the path becomes unstable at about 17.3% strain and 36.1 GPa, which is 92% of its highest stress, by a soft phonon at q = (0, 0, 0.5). Beyond that the crystal would leave this path. It may fail there, or turn into a less symmetric form that carries more, which wasn't followed. At the highest stress, r²SCAN has a state with moments of up to 0.48 μB that is 15.3 meV an atom lower. On the same structure its stress is about 37.3 GPa, against 39.2 without spin.", "r2SCAN": 39.2, "PBEsol": 38.3, "RPBE": 33.2}, {"member": "uniaxial strain normal to (1 1 1)", "note": "In r²SCAN the path becomes unstable at about 16.6% strain and 31.7 GPa, which is 95% of its highest stress, by a soft phonon at q = (0, 0.5, 0.5). Beyond that the crystal would leave this path. It may fail there, or turn into a less symmetric form that carries more, which wasn't followed. At the highest stress, r²SCAN has a state with moments of up to 0.33 μB that is 4.2 meV an atom lower. On the same structure its stress is about 34.0 GPa, against 33.4 without spin.", "r2SCAN": 33.4, "PBEsol": 33.0, "RPBE": 28.3}, {"member": "biaxial tension in (1 0 0)", "note": "In r²SCAN the path becomes unstable at about 11.3% strain and 29.1 GPa, which is 87% of its highest stress, by a soft phonon at q = (0.5, 0, 0.5). Beyond that the crystal would leave this path. It may fail there, or turn into a less symmetric form that carries more, which wasn't followed. At the highest stress, r²SCAN has a state with moments of up to 0.86 μB that is 23.5 meV an atom lower. On the same structure its stress is about 31.1 GPa, against 33.4 without spin.", "r2SCAN": 33.4, "PBEsol": 31.9, "RPBE": 28.4}, {"member": "biaxial tension in (1 1 0)", "note": "In r²SCAN the path becomes unstable at about 7.0% strain and 20.4 GPa, which is 84% of its highest stress, by a soft phonon at q = (0, 0.5, 0.5). Beyond that the crystal would leave this path. It may fail there, or turn into a less symmetric form that carries more, which wasn't followed. At the highest stress, r²SCAN has a state with moments of up to 0.34 μB that is 3.6 meV an atom lower. On the same structure its stress is about 23.7 GPa, against 24.2 without spin.", "r2SCAN": 24.2, "PBEsol": 23.8, "RPBE": 20.9}, {"member": "biaxial tension in (1 1 1)", "note": "In r²SCAN the path becomes unstable at about 7.8% strain and 26.2 GPa, which is 70% of its highest stress, by a soft phonon at q = (0, 0.5, 0.5). Beyond that the crystal would leave this path. It may fail there, or turn into a less symmetric form that carries more, which wasn't followed. At the highest stress, r²SCAN has a state with moments of up to 0.42 μB that is 7.4 meV an atom lower. On the same structure its stress is about 36.9 GPa, against 37.2 without spin.", "r2SCAN": 37.2, "PBEsol": 36.8, "RPBE": 31.8}, {"member": "hydrostatic tension", "note": "In r²SCAN the path becomes unstable at about 11.8% strain and 35.2 GPa, which is 97% of its highest stress, by a soft phonon at q = (0.5, 0.5, 0.5). Beyond that the crystal would leave this path. It may fail there, or turn into a less symmetric form that carries more, which wasn't followed. At the highest stress, r²SCAN has a state with moments of up to 0.5 μB that is 8.3 meV an atom lower. On the same structure its stress is about 36.0 GPa, against 36.2 without spin.", "r2SCAN": 36.2, "PBEsol": 35.7, "RPBE": 31.1}], "agreement": {"margin": 0.2, "all methods": {"on_each_member's_sign": {"agree": 22, "disagree": 0}, "on_each_pair's_order": {"agree": 215, "disagree": 7, "too_close_to_tell": 9}}, "PBEsol against r2SCAN": {"on_each_member's_sign": {"agree": 22, "disagree": 0}, "on_each_pair's_order": {"agree": 218, "disagree": 7, "too_close_to_tell": 6}, "mean_difference": -0.973, "mean_absolute_difference_as_percent_of_the_mean_size": 4.1, "mean_absolute_difference_in_changes_between_members_as_percent_of_their_mean_size": 12.6}, "RPBE against r2SCAN": {"on_each_member's_sign": {"agree": 22, "disagree": 0}, "on_each_pair's_order": {"agree": 220, "disagree": 2, "too_close_to_tell": 9}, "mean_difference": -4.2, "mean_absolute_difference_as_percent_of_the_mean_size": 15.0, "mean_absolute_difference_in_changes_between_members_as_percent_of_their_mean_size": 14.3}}}, {"quantity": "the strain at the peak, in per cent", "methods_and_checks": [{"for": ["tension along [1 0 0]", "tension along [1 1 0]", "tension along [1 1 1]", "tension along [2 1 0]", "tension along [2 1 1]", "tension along [2 2 1]"], "about": "The ideal strength is the first peak of the true stress against the engineering strain, along a path that keeps the cell's periodicity and the symmetry that the load leaves. It is an upper bound for a crystal with no defects, and real ones usually fail far below it. Each functional followed its own path in VASP 6.6.1 (a patched build). On the cases calculated so far, the main method missed its check against published measurements, most of them taken from abstracts or at second hand: the limit in tension should be at least the strength of the best whiskers, nanowires and sheets, and was 2.4 times that at the median of 31 axes. But it was over 10% below in 5, mostly fcc metals along [1 1 0], whose measurements are themselves doubtful. Over all, the order was right in 84% of the pairs whose measurements differ by over 30%."}, {"for": ["compression along [1 0 0]", "compression along [1 1 0]", "compression along [1 1 1]", "uniaxial strain normal to (1 0 0)", "uniaxial strain normal to (1 1 0)", "uniaxial strain normal to (1 1 1)", "biaxial tension in (1 0 0)", "biaxial tension in (1 1 0)", "biaxial tension in (1 1 1)", "hydrostatic tension"], "about": "The ideal strength is the first peak of the true stress against the engineering strain, along a path that keeps the cell's periodicity and the symmetry that the load leaves. It is an upper bound for a crystal with no defects, and real ones usually fail far below it. Each functional followed its own path in VASP 6.6.1 (a patched build). Values of this sort haven't been checked against measurements."}, {"for": ["shear on (0 0 1) along [1 0 0]", "shear on (1 1 0) along [0 0 1]", "shear on (1 1 0) along [1 -1 0]", "shear on (1 1 0) along [1 -1 1]", "shear on (1 1 2) along [-1 -1 1]", "shear on (1 1 2) along [1 1 -1]", "shear on (1 2 3) along [-1 -1 1]", "shear on (1 2 3) along [1 1 -1]"], "about": "The ideal strength is the first peak of the true stress against the engineering strain, along a path that keeps the cell's periodicity and the symmetry that the load leaves. It is an upper bound for a crystal with no defects, and real ones usually fail far below it. Each functional followed its own path in VASP 6.6.1 (a patched build). On the cases calculated so far, the main method missed its check against published measurements, most of them taken from abstracts or at second hand: a crystal's lowest limit in shear differed from the stress at an indenter's first pop-in by 38% (1.9 GPa) at the median of 22 crystals, and was the higher in 12, and the order was right in 83% of the pairs whose measurements differ by over 30%."}], "members": [{"member": "tension along [1 0 0]", "r2SCAN": 16.4, "PBEsol": 15.0, "RPBE": 15.0}, {"member": "tension along [1 1 0]", "note": "In r²SCAN the path becomes unstable at about 16.3% strain and 33.8 GPa, which is 87% of its highest stress, by a soft phonon at q = (0, 0.5, 0.5). Beyond that the crystal would leave this path. It may fail there, or turn into a less symmetric form that carries more, which wasn't followed. At the highest stress, r²SCAN has a state with moments of up to 0.48 μB that is 14.1 meV an atom lower. On the same structure its stress is about 37.9 GPa, against 38.9 without spin.", "r2SCAN": 27.5, "PBEsol": 27.5, "RPBE": 25.0}, {"member": "tension along [1 1 1]", "note": "In r²SCAN the path becomes unstable at about 14.0% strain and 23.8 GPa, which is 97% of its highest stress, by a soft phonon at q = (0, 0.5, 0.5). Beyond that the crystal would leave this path. It may fail there, or turn into a less symmetric form that carries more, which wasn't followed. At the highest stress, r²SCAN has a state with moments of up to 0.26 μB that is 2.2 meV an atom lower. On the same structure its stress is about 24.6 GPa, against 24.7 without spin.", "r2SCAN": 17.5, "PBEsol": 17.5, "RPBE": 17.5}, {"member": "tension along [2 1 0]", "note": "In r²SCAN the path becomes unstable at about 16.6% strain and 29.7 GPa, which is 95% of its highest stress, by a soft phonon at q = (0.5, 0.5, 0). Beyond that the crystal would leave this path. It may fail there, or turn into a less symmetric form that carries more, which wasn't followed.", "r2SCAN": 19.7, "PBEsol": 17.5, "RPBE": 18.1}, {"member": "tension along [2 1 1]", "note": "In r²SCAN the path becomes unstable at about 13.6% strain and 25.1 GPa, which is 91% of its highest stress, by a soft phonon at q = (0.5, 0, 0.5). Beyond that the crystal would leave this path. It may fail there, or turn into a less symmetric form that carries more, which wasn't followed. At the highest stress, r²SCAN has a state with moments of up to 0.34 μB that is 2.0 meV an atom lower. On the same structure its stress is about 26.3 GPa, against 27.6 without spin.", "r2SCAN": 20.0, "PBEsol": 20.0, "RPBE": 20.0}, {"member": "tension along [2 2 1]", "note": "In r²SCAN the path becomes unstable at about 13.8% strain and 25.4 GPa, which is 94% of its highest stress, by a soft phonon at q = (0, 0.5, 0.5). Beyond that the crystal would leave this path. It may fail there, or turn into a less symmetric form that carries more, which wasn't followed. At the highest stress, r²SCAN has a state with moments of up to 0.3 μB that is 2.8 meV an atom lower. On the same structure its stress is about 26.1 GPa, against 27.0 without spin.", "r2SCAN": 17.5, "PBEsol": 17.5, "RPBE": 17.5}, {"member": "compression along [1 0 0]", "note": "In r²SCAN the path becomes unstable at about 17.1% strain and 78.5 GPa, which is 46% of its highest stress, by a soft phonon at q = (0, 0.5, 0.5). Beyond that the crystal would leave this path. It may fail there, or turn into a less symmetric form that carries more, which wasn't followed. In r²SCAN there is no peak. The stress hadn't clearly fallen at a strain of 30.0%, where the path was ended. Its highest was 170.4 GPa. In PBEsol there is no peak. The stress hadn't clearly fallen at a strain of 30.0%, where the path was ended. Its highest was 173.3 GPa. In RPBE there is no peak. The stress hadn't clearly fallen at a strain of 30.0%, where the path was ended. Its highest was 155.3 GPa. In r²SCAN the structure changes abruptly, or the stress dips, just past 19.0% strain and 84.8 GPa, so its highest stress may be another form's."}, {"member": "compression along [1 1 0]", "note": "In r²SCAN the path becomes unstable at about 10.1% strain and 32.8 GPa, which is 87% of its highest stress, by a soft phonon at q = (0, 0.5, 0.5). Beyond that the crystal would leave this path. It may fail there, or turn into a less symmetric form that carries more, which wasn't followed. At the highest stress, r²SCAN has a state with moments of up to 0.3 μB that is 1.3 meV an atom lower. On the same structure its stress is about 35.0 GPa, against 37.5 without spin.", "r2SCAN": 14.0, "PBEsol": 14.0, "RPBE": 14.0}, {"member": "compression along [1 1 1]", "note": "In r²SCAN the path becomes unstable at about 11.0% strain and 63.3 GPa, which is 16% of its highest stress, by a soft phonon at q = (0, 0.5, 0.5). Beyond that the crystal would leave this path. It may fail there, or turn into a less symmetric form that carries more, which wasn't followed. In r²SCAN there is no peak. The stress hadn't clearly fallen at a strain of 30.0%, where the path was ended. Its highest was 406.0 GPa. In PBEsol there is no peak. The stress hadn't clearly fallen at a strain of 30.0%, where the path was ended. Its highest was 415.1 GPa. In RPBE there is no peak. The stress hadn't clearly fallen at a strain of 30.0%, where the path was ended. Its highest was 371.5 GPa."}, {"member": "shear on (0 0 1) along [1 0 0]", "note": "In r²SCAN the path becomes unstable at about 16.2% strain and 18.7 GPa, which is 79% of its highest stress, by a soft phonon at q = (0.5, 0.5, 0). Beyond that the crystal would leave this path. It may fail there, or turn into a less symmetric form that carries more, which wasn't followed.", "r2SCAN": 28.0, "PBEsol": 28.9, "RPBE": 28.0}, {"member": "shear on (1 1 0) along [0 0 1]", "note": "In r²SCAN the path becomes unstable at about 18.3% strain and 17.9 GPa, which is 96% of its highest stress, by a soft phonon at q = (0, 0.5, 0.5). Beyond that the crystal would leave this path. It may fail there, or turn into a less symmetric form that carries more, which wasn't followed. At the highest stress, r²SCAN has a state with moments of up to 0.23 μB that is 1.5 meV an atom lower. On the same structure its stress is about 18.7 GPa, against 18.7 without spin.", "r2SCAN": 24.5, "PBEsol": 22.8, "RPBE": 21.0}, {"member": "shear on (1 1 0) along [1 -1 0]", "r2SCAN": 23.5, "PBEsol": 22.3, "RPBE": 22.5}, {"member": "shear on (1 1 0) along [1 -1 1]", "note": "In r²SCAN the path becomes unstable at about 18.4% strain and 16.8 GPa, which is 88% of its highest stress, by a soft phonon at q = (0.5, 0.5, 0). Beyond that the crystal would leave this path. It may fail there, or turn into a less symmetric form that carries more, which wasn't followed.", "r2SCAN": 24.5, "PBEsol": 24.5, "RPBE": 24.5}, {"member": "shear on (1 1 2) along [-1 -1 1]", "note": "In r²SCAN the path becomes unstable at about 21.2% strain and 17.1 GPa, which is 95% of its highest stress, by a soft phonon at q = (0, 0.5, 0.5). Beyond that the crystal would leave this path. It may fail there, or turn into a less symmetric form that carries more, which wasn't followed.", "r2SCAN": 24.5, "PBEsol": 22.2, "RPBE": 22.5}, {"member": "shear on (1 1 2) along [1 1 -1]", "note": "In r²SCAN the path becomes unstable at about 19.2% strain and 19.1 GPa, which is 89% of its highest stress, by a soft phonon at q = (0, 0.5, 0.5). Beyond that the crystal would leave this path. It may fail there, or turn into a less symmetric form that carries more, which wasn't followed. At the highest stress, r²SCAN has a state with moments of up to 0.37 μB that is 6.0 meV an atom lower. On the same structure its stress is about 20.0 GPa, against 21.4 without spin.", "r2SCAN": 26.5, "PBEsol": 28.0, "RPBE": 26.1}, {"member": "shear on (1 2 3) along [-1 -1 1]", "note": "In r²SCAN the path becomes unstable at about 19.9% strain and 16.6 GPa, which is 91% of its highest stress, by a soft phonon at q = (0, 0.5, 0.5). Beyond that the crystal would leave this path. It may fail there, or turn into a less symmetric form that carries more, which wasn't followed.", "r2SCAN": 24.5, "PBEsol": 22.5, "RPBE": 22.9}, {"member": "shear on (1 2 3) along [1 1 -1]", "note": "In r²SCAN the path becomes unstable at about 18.2% strain and 18.1 GPa, which is 87% of its highest stress, by a soft phonon at q = (0, 0.5, 0.5). Beyond that the crystal would leave this path. It may fail there, or turn into a less symmetric form that carries more, which wasn't followed. At the highest stress, r²SCAN has a state with moments of up to 0.38 μB that is 4.4 meV an atom lower. On the same structure its stress is about 19.2 GPa, against 20.9 without spin.", "r2SCAN": 26.0, "PBEsol": 25.8, "RPBE": 24.5}, {"member": "uniaxial strain normal to (1 0 0)", "note": "In r²SCAN the path becomes unstable at about 16.1% strain and 33.5 GPa, which is 88% of its highest stress, by a soft phonon at q = (0.5, 0, 0.5). Beyond that the crystal would leave this path. It may fail there, or turn into a less symmetric form that carries more, which wasn't followed. In PBEsol the structure changes abruptly, or the stress dips, just past 24.0% strain and 35.6 GPa, so its highest stress may be another form's. In RPBE the structure changes abruptly, or the stress dips, just past 21.0% strain and 31.8 GPa, so its highest stress may be another form's. The functionals peak at very different strains, so they may not fail in the same way. At the highest stress, r²SCAN has a state with moments of up to 0.89 μB that is 28.6 meV an atom lower. On the same structure its stress is about 29.7 GPa, against 38.1 without spin.", "r2SCAN": 24.0, "PBEsol": 54.0, "RPBE": 54.0}, {"member": "uniaxial strain normal to (1 1 0)", "note": "In r²SCAN the path becomes unstable at about 17.3% strain and 36.1 GPa, which is 92% of its highest stress, by a soft phonon at q = (0, 0, 0.5). Beyond that the crystal would leave this path. It may fail there, or turn into a less symmetric form that carries more, which wasn't followed. At the highest stress, r²SCAN has a state with moments of up to 0.48 μB that is 15.3 meV an atom lower. On the same structure its stress is about 37.3 GPa, against 39.2 without spin.", "r2SCAN": 24.0, "PBEsol": 27.0, "RPBE": 24.0}, {"member": "uniaxial strain normal to (1 1 1)", "note": "In r²SCAN the path becomes unstable at about 16.6% strain and 31.7 GPa, which is 95% of its highest stress, by a soft phonon at q = (0, 0.5, 0.5). Beyond that the crystal would leave this path. It may fail there, or turn into a less symmetric form that carries more, which wasn't followed. At the highest stress, r²SCAN has a state with moments of up to 0.33 μB that is 4.2 meV an atom lower. On the same structure its stress is about 34.0 GPa, against 33.4 without spin.", "r2SCAN": 30.0, "PBEsol": 33.0, "RPBE": 33.0}, {"member": "biaxial tension in (1 0 0)", "note": "In r²SCAN the path becomes unstable at about 11.3% strain and 29.1 GPa, which is 87% of its highest stress, by a soft phonon at q = (0.5, 0, 0.5). Beyond that the crystal would leave this path. It may fail there, or turn into a less symmetric form that carries more, which wasn't followed. At the highest stress, r²SCAN has a state with moments of up to 0.86 μB that is 23.5 meV an atom lower. On the same structure its stress is about 31.1 GPa, against 33.4 without spin.", "r2SCAN": 16.0, "PBEsol": 16.0, "RPBE": 16.0}, {"member": "biaxial tension in (1 1 0)", "note": "In r²SCAN the path becomes unstable at about 7.0% strain and 20.4 GPa, which is 84% of its highest stress, by a soft phonon at q = (0, 0.5, 0.5). Beyond that the crystal would leave this path. It may fail there, or turn into a less symmetric form that carries more, which wasn't followed. At the highest stress, r²SCAN has a state with moments of up to 0.34 μB that is 3.6 meV an atom lower. On the same structure its stress is about 23.7 GPa, against 24.2 without spin.", "r2SCAN": 11.1, "PBEsol": 11.2, "RPBE": 11.1}, {"member": "biaxial tension in (1 1 1)", "note": "In r²SCAN the path becomes unstable at about 7.8% strain and 26.2 GPa, which is 70% of its highest stress, by a soft phonon at q = (0, 0.5, 0.5). Beyond that the crystal would leave this path. It may fail there, or turn into a less symmetric form that carries more, which wasn't followed. At the highest stress, r²SCAN has a state with moments of up to 0.42 μB that is 7.4 meV an atom lower. On the same structure its stress is about 36.9 GPa, against 37.2 without spin.", "r2SCAN": 20.0, "PBEsol": 20.0, "RPBE": 18.0}, {"member": "hydrostatic tension", "note": "In r²SCAN the path becomes unstable at about 11.8% strain and 35.2 GPa, which is 97% of its highest stress, by a soft phonon at q = (0.5, 0.5, 0.5). Beyond that the crystal would leave this path. It may fail there, or turn into a less symmetric form that carries more, which wasn't followed. At the highest stress, r²SCAN has a state with moments of up to 0.5 μB that is 8.3 meV an atom lower. On the same structure its stress is about 36.0 GPa, against 36.2 without spin.", "r2SCAN": 16.0, "PBEsol": 16.0, "RPBE": 14.0}], "agreement": {"margin": 2.0, "all methods": {"on_each_member's_sign": {"agree": 22, "disagree": 0}, "on_each_pair's_order": {"agree": 160, "disagree": 4, "too_close_to_tell": 67}}, "PBEsol against r2SCAN": {"on_each_member's_sign": {"agree": 22, "disagree": 0}, "on_each_pair's_order": {"agree": 166, "disagree": 4, "too_close_to_tell": 61}, "mean_difference": 1.25, "mean_absolute_difference_as_percent_of_the_mean_size": 10.4, "mean_absolute_difference_in_changes_between_members_as_percent_of_their_mean_size": 70.9}, "RPBE against r2SCAN": {"on_each_member's_sign": {"agree": 22, "disagree": 0}, "on_each_pair's_order": {"agree": 164, "disagree": 4, "too_close_to_tell": 63}, "mean_difference": 0.614, "mean_absolute_difference_as_percent_of_the_mean_size": 11.0, "mean_absolute_difference_in_changes_between_members_as_percent_of_their_mean_size": 70.5}}}]}